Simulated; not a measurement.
{"material": "Pbca ZnSb(010) on R-3m KNdTe₂(0001)", "family": "junctions of semiconductors and insulators", "design": {"substrate": "KNdTe2", "film": "ZnSb", "fit": 1}, "method": "One abrupt interface between two stoichiometric slabs in vacuum, at 0 K, with the film strained to the substrate. Indices are on the axes of each space group's standard setting. Each crystal was relaxed beforehand in r²SCAN+rVV10 in VASP. The learned potential PET-MAD ranked its faces and endings, and with D3 chose the arrangement, and but for magnetic metals and some other magnets set the film's thinning and inner displacements and each slab's far face, which DFT holds as they are. r²SCAN+rVV10 in our DFT code (PAW, 480 eV, dipole correction) relaxed up to 6 Å on each side of the interface, and the same atoms of each slab alone, for up to three pairs of endings. The values are those of the pair with the highest work of separation less the cost of its two cuts, which is the potential's less what the bare slabs gain in DFT. Band edges are those of the unstrained bulk crystals in HSE06, plus any spin–orbit shift, lined up by the atoms' potentials in each slab's middle, and followed to the interface along any field there. The spin–orbit shifts of KNdTe₂ and ZnSb are from r²SCAN in VASP.", "check_against_measurements": {"summary": "The valence offsets were compared with published measurements on 103 pairs, whatever face was measured, and the conduction offsets on 40, many of them derived from measured gaps. They were 0.91 and 0.93 eV off (root mean square). Half of the valence offsets were within 0.38 eV, but 19 missed by over 1 eV, and the worst by 3.9 eV. Sorted afterwards, those with a face that is said to be made neutral by a partly filled plane, or with a warning of a field, did no better than predicting no change, and those with a gap of over 6 eV were about 1.2 eV off. The work and the dipole are unchecked. About a fifth of the library was added after this comparison: most of its magnets, ordered alloys and semimetals, every crystal of over 24 atoms, and those with Pr, Nd or a noble gas.", "properties": {"valence offset": {"bar": "missed, with a mean error in a change of 0.92 eV, against a bar of 0.35 and 1.76 for predicting no change", "least_change_taken_as_resolved": "0.95 eV"}, "conduction offset": {"bar": "missed, with a mean error in a change of 0.70 eV, against a bar of 0.35 and 1.42 for predicting no change", "least_change_taken_as_resolved": "0.95 eV"}}}, "known_limit": "Our DFT code often warns that a k-mesh, which is shifted off Γ, lacks the crystal's symmetry. For 107 bulk crystals with that warning, the HSE06 gaps were within 0.1 eV of VASP's. Its effect on the slabs is untested.", "warnings": ["The 4f electrons of Nd are held in the core, as for a trivalent atom, by pslibrary's PAW files with an added f projector that was set by agreement with VASP.", "In real KNdTe₂, 4f levels can lie inside this gap, which may then be narrower, and neither code has them.", "Nothing tests how far the two crystals would react in time, or whether this interface could be grown. Other faces, endings or oxygen contents can give very different values."], "caution": "Some of these results are doubtful; see the notes after them.", "substrate": {"formula": "KNdTe2", "space_group": "R-3m", "lattice_lengths_A": [4.596, 4.596, 24.346], "face": "(0001)", "cells_in_the_ending": 2, "outer_planes_before_relaxing": "K, Te₂ at 2.3 Å", "on_the_relaxed_bare_face": "each element's outermost atom lies at a depth of 0.0 Å for K, 1.9 Å for Te and 3.7 Å for Nd", "hse06_gap_eV": 1.59, "r2scan_rvv10_gap_without_spin_orbit_coupling_eV": 1.52, "spin_orbit_coupling_included": true, "bare_ionisation_energy_eV": 2.22, "bare_electron_affinity_eV": 0.64}, "film": {"formula": "ZnSb", "space_group": "Pbca", "lattice_lengths_A": [6.194, 7.691, 8.097], "face": "(010)", "cells_in_the_ending": 1, "outer_planes_before_relaxing": "Zn₂Sb₂, Zn₂Sb₂ at 1.5 Å", "on_the_relaxed_bare_face": "each element's outermost atom lies at a depth of 0.0 Å for Sb and 1.0 Å for Zn", "note": "The lattice lengths are the unstrained crystal's, and the bare levels the strained film's.", "hse06_gap_eV": 0.57, "r2scan_rvv10_gap_without_spin_orbit_coupling_eV": 0.43, "spin_orbit_coupling_included": true, "bare_ionisation_energy_eV": 4.53, "bare_electron_affinity_eV": 3.95}, "fit": "3 cells of ZnSb(010) on 8 of KNdTe₂(0001), with [001] along [1-100], in 146.3 Å² and 240 atoms; the film is strained by −1.1% and −1.7% in the plane and +0.9% along its normal", "values": {"valence_offset_eV": -0.65, "conduction_offset_eV": -1.66, "work_of_separation_J_per_m2": 0.27, "shortest_distance_across_A": 3.42, "interface_dipole_eV": 1.65, "alignment": "a broken gap (type III), with the lower conduction edge in ZnSb and the higher valence edge in KNdTe₂"}, "standard_errors": {"valence_offset_eV": 0.2, "conduction_offset_eV": 0.2, "interface_dipole_eV": 0.2}, "definitions": {"valence_offset_eV": "The film's valence edge less the substrate's.", "conduction_offset_eV": "The film's conduction edge less the substrate's.", "work_of_separation_J_per_m2": "The energy to part the interface into two relaxed slabs, with the film still strained.", "shortest_distance_across_A": "The shortest distance between an atom of the substrate and one of the film.", "interface_dipole_eV": "How far joining raises the film's levels against the substrate's, from where a common vacuum level puts them.", "standard_errors": "Rough allowances for tied endings, a field in a slab, charge in r²SCAN's bands or a semimetal's gap on the k-mesh. They aren't statistical, and leave out the method's own error."}, "search": ["the learned potential PET-MAD, with D3's dispersion, relaxed 32 placings, and has a work of separation of 0.40 J/m² for this one", "KNdTe₂(0001) is made neutral by a partly filled outer plane, and ends, before relaxing and in 2 cells of its face, in K, Te₂ at 2.3 Å", "ZnSb ends, before relaxing and in one cell of its face, in Zn₂Sb₂, Zn₂Sb₂ at 1.5 Å", "the potential has no spin, and was given La in place of Nd"], "other_endings": [], "bonding": "shortest distance across 3.42 Å (Zn–K, the film's atom first); contacts within 1.17 times their covalent radii and 0.7 Å of both atoms' shortest: Zn–K 3.4 per nm² at 3.42–3.79 Å, Sb–K 4.8 per nm² at 3.55–3.92 Å", "structure": {"cell_A": [[-6.893, -3.98, 0.0], [9.191, -15.92, 0.0], [0.0, 0.0, 60.48]], "symbols": "K Te Te Nd Nd Te Te K K Te Te Nd Nd Te Te K K Te Te Nd Nd Te Te K K Te Te Nd Nd Te Te K K Te Te Nd Nd Te Te K K Te Te Nd Nd Te Te K K Te Te Nd Nd Te Te K K Te Te Nd Nd Te Te K K Te Te Nd Nd Te Te K K Te Te Nd Nd Te Te K K Te Te Nd Nd Te Te K K Te Te Nd Nd Te Te K Zn Zn Sb Sb Sb Sb Zn Zn Zn Zn Sb Sb Sb Sb Zn Zn Zn Zn Sb Sb Sb Sb Zn Zn Zn Zn Sb Sb Sb Sb Zn Zn Zn Zn Sb Sb Sb Sb Zn Zn Zn Zn Sb Sb Sb Sb Zn Zn Zn Zn Sb Sb Sb Sb Zn Zn Zn Zn Sb Sb Sb Sb Zn Zn Zn Zn Sb Sb Sb Sb Zn Zn Zn Zn Sb Sb Sb Sb Zn Zn Zn Zn Sb Sb Sb Sb Zn Zn Zn Zn Sb Sb Sb Sb Zn Zn Zn Zn Sb Sb Sb Sb Zn Zn Zn Zn Sb Sb Sb Sb Zn Zn Zn Zn Sb Sb Sb Sb Zn Zn Zn Zn Sb Sb Sb Sb Zn Zn Zn Zn Sb Sb Sb Sb Zn Zn Zn Zn Sb Sb Sb Sb Zn Zn", "substrate_atoms": 96, "positions_from_the_learned_potential_A": [[2.27, -11.96, 6.66], [-0.02, -13.28, 8.61], [4.62, -13.26, 8.59], [4.61, -10.61, 10.42], [2.28, -14.61, 10.42], [2.3, -11.94, 12.23], [6.89, -11.94, 12.23], [4.6, -13.27, 14.52], [-0.0, -13.27, 14.52], [2.3, -14.59, 16.8], [4.6, -10.61, 16.8], [6.89, -11.94, 18.58], [2.3, -11.94, 18.58], [4.6, -13.27, 20.35], [-0.0, -13.27, 20.35], [4.6, -10.61, 22.63], [2.3, -14.59, 22.63], [2.3, -11.94, 24.92], [0.0, -15.92, 24.92], [-0.03, -13.28, 26.76], [4.61, -13.27, 26.73], [4.58, -10.63, 28.52], [2.28, -14.61, 28.48], [2.16, -12.05, 30.59], [-0.02, -7.98, 6.66], [-2.32, -9.3, 8.61], [2.32, -9.28, 8.59], [2.31, -6.63, 10.42], [-0.02, -10.63, 10.42], [-0.0, -7.96, 12.23], [4.6, -7.96, 12.23], [2.3, -9.29, 14.52], [-2.3, -9.29, 14.52], [0.0, -10.61, 16.8], [2.3, -6.63, 16.8], [4.6, -7.96, 18.58], [-0.0, -7.96, 18.58], [2.3, -9.29, 20.35], [-2.3, -9.29, 20.35], [2.3, -6.63, 22.63], [-0.0, -10.61, 22.63], [0.0, -7.96, 24.92], [-2.3, -11.94, 24.92], [-2.31, -9.28, 26.77], [2.31, -9.28, 26.75], [2.32, -6.62, 28.52], [-0.03, -10.61, 28.53], [0.06, -7.91, 30.62], [-2.32, -4.0, 6.66], [-4.62, -5.32, 8.61], [0.02, -5.3, 8.59], [0.02, -2.65, 10.42], [-2.32, -6.65, 10.42], [-2.3, -3.98, 12.23], [2.3, -3.98, 12.23], [-0.0, -5.31, 14.52], [-4.6, -5.31, 14.52], [-2.3, -6.63, 16.8], [0.0, -2.65, 16.8], [2.3, -3.98, 18.58], [-2.3, -3.98, 18.58], [-0.0, -5.31, 20.35], [-4.6, -5.31, 20.35], [-0.0, -2.65, 22.63], [-2.3, -6.63, 22.63], [-2.3, -3.98, 24.92], [-4.6, -7.96, 24.92], [-4.59, -5.31, 26.76], [0.02, -5.29, 26.76], [0.03, -2.62, 28.51], [-2.29, -6.61, 28.55], [-2.18, -3.89, 30.61], [4.57, -15.94, 6.66], [2.27, -17.26, 8.61], [-2.28, -1.32, 8.59], [6.91, -14.59, 10.42], [-4.62, -2.67, 10.42], [4.6, -15.92, 12.23], [9.19, -15.92, 12.23], [6.89, -17.25, 14.52], [2.3, -17.25, 14.52], [4.6, -18.57, 16.8], [6.89, -14.59, 16.8], [9.19, -15.92, 18.58], [4.6, -15.92, 18.58], [6.89, -17.25, 20.35], [2.3, -17.25, 20.35], [6.89, -14.59, 22.63], [4.6, -18.57, 22.63], [4.6, -15.92, 24.92], [2.3, -19.9, 24.92], [2.28, -17.27, 26.75], [-2.28, -1.32, 26.75], [6.89, -14.59, 28.5], [-4.6, -2.67, 28.53], [4.52, -15.95, 30.58], [0.21, -14.33, 52.84], [6.78, -14.09, 52.85], [0.91, -12.01, 53.82], [4.42, -13.52, 53.82], [1.78, -16.49, 52.2], [4.79, -11.22, 52.19], [2.51, -13.72, 52.02], [2.03, -10.45, 52.02], [-1.03, -12.36, 49.84], [5.7, -12.03, 49.83], [1.58, -13.12, 49.62], [5.04, -14.66, 49.61], [0.98, -15.54, 48.34], [4.38, -10.03, 48.34], [3.57, -16.31, 48.16], [3.73, -12.67, 48.17], [0.28, -14.66, 45.93], [7.02, -14.32, 45.94], [0.94, -12.02, 45.76], [4.42, -13.55, 45.77], [1.6, -16.68, 44.46], [5.01, -11.16, 44.45], [2.26, -14.04, 44.29], [2.41, -10.4, 44.28], [-1.04, -12.39, 42.06], [5.71, -12.05, 42.05], [1.57, -13.15, 41.89], [5.05, -14.69, 41.88], [0.98, -15.54, 40.57], [4.38, -10.03, 40.58], [3.57, -16.31, 40.4], [3.73, -12.67, 40.41], [0.28, -14.66, 38.17], [7.02, -14.32, 38.18], [0.94, -12.02, 37.99], [4.42, -13.55, 38.0], [1.59, -16.64, 36.72], [5.02, -11.13, 36.72], [2.26, -14.01, 36.51], [2.41, -10.37, 36.49], [-1.41, -12.4, 34.31], [6.06, -11.57, 34.31], [1.37, -13.15, 34.16], [5.28, -14.45, 34.17], [1.05, -15.45, 32.49], [4.38, -9.98, 32.52], [3.27, -15.99, 33.81], [3.74, -12.23, 33.76], [-5.92, -3.71, 52.84], [0.65, -3.48, 52.85], [3.97, -17.31, 53.82], [-1.71, -2.9, 53.82], [-4.34, -5.87, 52.2], [7.86, -16.53, 52.19], [-3.62, -3.11, 52.02], [5.09, -15.76, 52.02], [2.03, -17.67, 49.84], [-0.43, -1.42, 49.83], [4.64, -18.42, 49.62], [-1.09, -4.05, 49.61], [-5.15, -4.92, 48.34], [7.45, -15.33, 48.34], [-2.56, -5.69, 48.16], [-2.4, -2.06, 48.17], [-5.85, -4.05, 45.93], [0.89, -3.7, 45.94], [4.01, -17.32, 45.76], [-1.71, -2.94, 45.77], [-4.53, -6.07, 44.46], [8.08, -16.47, 44.45], [-3.87, -3.43, 44.29], [5.48, -15.71, 44.28], [2.03, -17.7, 42.06], [-0.42, -1.44, 42.05], [4.64, -18.45, 41.89], [-1.08, -4.08, 41.88], [-5.15, -4.92, 40.57], [7.45, -15.33, 40.58], [-2.56, -5.69, 40.4], [-2.4, -2.06, 40.41], [-5.85, -4.05, 38.17], [0.89, -3.7, 38.18], [4.01, -17.32, 37.99], [-1.71, -2.94, 38.0], [-4.54, -6.04, 36.72], [8.09, -16.44, 36.72], [-3.87, -3.4, 36.51], [5.49, -15.68, 36.5], [1.62, -17.76, 34.31], [-0.14, -1.03, 34.31], [4.41, -18.49, 34.16], [-0.92, -3.85, 34.16], [-5.14, -4.87, 32.49], [7.45, -15.32, 32.49], [-2.87, -5.46, 33.7], [-2.46, -1.63, 33.66], [-2.85, -9.02, 52.84], [3.72, -8.78, 52.85], [-2.16, -6.7, 53.82], [1.35, -8.21, 53.82], [-1.28, -11.18, 52.2], [1.73, -5.91, 52.19], [-0.55, -8.41, 52.02], [-1.04, -5.14, 52.02], [-4.09, -7.06, 49.84], [2.64, -6.72, 49.83], [-1.48, -7.81, 49.62], [1.97, -9.36, 49.61], [-2.09, -10.23, 48.34], [1.32, -4.72, 48.34], [0.51, -11.0, 48.16], [0.67, -7.36, 48.17], [-2.78, -9.35, 45.93], [3.95, -9.01, 45.94], [-2.12, -6.71, 45.76], [1.35, -8.24, 45.77], [-1.46, -11.38, 44.46], [1.95, -5.85, 44.45], [-0.8, -8.74, 44.29], [-0.65, -5.09, 44.28], [-4.1, -7.09, 42.06], [2.65, -6.74, 42.05], [-1.49, -7.84, 41.89], [1.98, -9.39, 41.88], [-2.09, -10.23, 40.57], [1.32, -4.72, 40.58], [0.51, -11.0, 40.4], [0.67, -7.36, 40.41], [-2.78, -9.35, 38.17], [3.95, -9.01, 38.18], [-2.12, -6.71, 37.99], [1.35, -8.24, 38.0], [-1.48, -11.35, 36.73], [1.94, -5.83, 36.71], [-0.81, -8.72, 36.53], [-0.66, -5.07, 36.5], [-4.61, -7.11, 34.29], [2.96, -6.33, 34.29], [-1.75, -7.9, 34.19], [2.19, -9.14, 34.16], [-2.06, -10.19, 32.48], [1.24, -4.74, 32.5], [0.24, -10.69, 33.61], [0.59, -6.89, 33.89]], "relaxed_positions_A": [[2.27, -11.96, 6.66], [-0.02, -13.28, 8.61], [4.62, -13.26, 8.59], [4.61, -10.61, 10.42], [2.28, -14.61, 10.42], [2.3, -11.94, 12.23], [6.89, -11.94, 12.23], [4.6, -13.27, 14.52], [0.0, -13.27, 14.52], [2.3, -14.59, 16.8], [4.6, -10.61, 16.8], [6.89, -11.94, 18.58], [2.3, -11.94, 18.58], [4.6, -13.27, 20.35], [0.0, -13.27, 20.35], [4.6, -10.61, 22.63], [2.3, -14.59, 22.63], [2.3, -11.94, 24.92], [0.0, -15.92, 24.92], [-0.03, -13.28, 26.68], [4.61, -13.26, 26.7], [4.61, -10.62, 28.49], [2.26, -14.63, 28.42], [2.17, -12.04, 30.43], [-0.02, -7.98, 6.66], [-2.32, -9.3, 8.61], [2.32, -9.28, 8.59], [2.31, -6.63, 10.42], [-0.02, -10.63, 10.42], [0.0, -7.96, 12.23], [4.6, -7.96, 12.23], [2.3, -9.29, 14.52], [-2.3, -9.29, 14.52], [0.0, -10.61, 16.8], [2.3, -6.63, 16.8], [4.6, -7.96, 18.58], [0.0, -7.96, 18.58], [2.3, -9.29, 20.35], [-2.3, -9.29, 20.35], [2.3, -6.63, 22.63], [0.0, -10.61, 22.63], [0.0, -7.96, 24.92], [-2.3, -11.94, 24.92], [-2.32, -9.28, 26.7], [2.31, -9.27, 26.72], [2.34, -6.61, 28.49], [-0.04, -10.63, 28.46], [0.05, -7.96, 30.46], [-2.32, -4.0, 6.66], [-4.62, -5.32, 8.61], [0.02, -5.3, 8.59], [0.02, -2.65, 10.42], [-2.32, -6.65, 10.42], [-2.3, -3.98, 12.23], [2.3, -3.98, 12.23], [0.0, -5.31, 14.52], [-4.6, -5.31, 14.52], [-2.3, -6.63, 16.8], [0.0, -2.65, 16.8], [2.3, -3.98, 18.58], [-2.3, -3.98, 18.58], [0.0, -5.31, 20.35], [-4.6, -5.31, 20.35], [0.0, -2.65, 22.63], [-2.3, -6.63, 22.63], [-2.3, -3.98, 24.92], [-4.6, -7.96, 24.92], [-4.59, -5.31, 26.69], [0.02, -5.29, 26.73], [0.06, -2.61, 28.47], [-2.32, -6.64, 28.5], [-2.19, -3.91, 30.45], [4.57, -15.94, 6.66], [2.27, -17.26, 8.61], [-2.28, -1.32, 8.59], [6.91, -14.59, 10.42], [-4.62, -2.67, 10.42], [4.6, -15.92, 12.23], [9.19, -15.92, 12.23], [6.89, -17.25, 14.52], [2.3, -17.25, 14.52], [4.6, -18.57, 16.8], [6.89, -14.59, 16.8], [9.19, -15.92, 18.58], [4.6, -15.92, 18.58], [6.89, -17.25, 20.35], [2.3, -17.25, 20.35], [6.89, -14.59, 22.63], [4.6, -18.57, 22.63], [4.6, -15.92, 24.92], [2.3, -19.9, 24.92], [2.29, -17.27, 26.68], [-2.28, -1.32, 26.71], [6.91, -14.57, 28.47], [-4.61, -2.67, 28.47], [4.54, -15.93, 30.43], [0.21, -14.3, 52.8], [6.77, -14.06, 52.81], [0.9, -11.98, 53.78], [4.41, -13.49, 53.78], [1.78, -16.46, 52.16], [4.79, -11.19, 52.15], [2.5, -13.69, 51.98], [2.02, -10.42, 51.98], [-1.04, -12.34, 49.79], [5.69, -12.0, 49.78], [1.58, -13.09, 49.58], [5.03, -14.64, 49.57], [0.97, -15.51, 48.29], [4.38, -10.0, 48.3], [3.56, -16.28, 48.12], [3.72, -12.64, 48.13], [0.28, -14.63, 45.89], [7.01, -14.29, 45.9], [0.94, -11.99, 45.72], [4.41, -13.53, 45.73], [1.6, -16.66, 44.42], [5.01, -11.13, 44.41], [2.26, -14.02, 44.25], [2.41, -10.38, 44.24], [-1.04, -12.37, 42.02], [5.7, -12.03, 42.01], [1.57, -13.12, 41.85], [5.04, -14.67, 41.84], [0.97, -15.51, 40.53], [4.38, -10.0, 40.54], [3.56, -16.28, 40.35], [3.72, -12.64, 40.37], [0.28, -14.63, 38.12], [7.01, -14.29, 38.14], [0.94, -11.99, 37.95], [4.41, -13.53, 37.96], [1.6, -16.64, 36.68], [5.03, -11.12, 36.67], [2.24, -14.0, 36.48], [2.42, -10.35, 36.46], [-1.51, -12.36, 34.22], [6.03, -11.48, 34.22], [1.37, -13.16, 34.1], [5.28, -14.46, 34.11], [1.06, -15.45, 32.41], [4.35, -9.99, 32.41], [3.32, -16.06, 33.64], [3.76, -12.3, 33.57], [-5.92, -3.69, 52.8], [0.65, -3.45, 52.81], [3.96, -17.29, 53.78], [-1.72, -2.88, 53.78], [-4.35, -5.85, 52.16], [7.85, -16.5, 52.15], [-3.62, -3.08, 51.98], [5.08, -15.73, 51.98], [2.03, -17.64, 49.79], [-0.43, -1.39, 49.78], [4.64, -18.4, 49.58], [-1.1, -4.03, 49.57], [-5.16, -4.9, 48.29], [7.44, -15.31, 48.3], [-2.56, -5.67, 48.12], [-2.4, -2.03, 48.13], [-5.85, -4.02, 45.89], [0.88, -3.68, 45.9], [4.0, -17.3, 45.72], [-1.72, -2.91, 45.73], [-4.53, -6.04, 44.42], [8.07, -16.44, 44.41], [-3.87, -3.41, 44.25], [5.47, -15.68, 44.24], [2.02, -17.67, 42.02], [-0.42, -1.41, 42.01], [4.63, -18.43, 41.85], [-1.09, -4.05, 41.84], [-5.16, -4.9, 40.53], [7.44, -15.31, 40.54], [-2.56, -5.67, 40.35], [-2.4, -2.03, 40.37], [-5.85, -4.02, 38.12], [0.88, -3.68, 38.14], [4.0, -17.3, 37.95], [-1.72, -2.91, 37.96], [-4.54, -6.04, 36.67], [8.1, -16.43, 36.67], [-3.89, -3.4, 36.47], [5.5, -15.66, 36.47], [1.5, -17.67, 34.22], [-0.15, -1.01, 34.22], [4.4, -18.51, 34.1], [-0.91, -3.88, 34.09], [-5.13, -4.86, 32.4], [7.43, -15.34, 32.42], [-2.83, -5.53, 33.53], [-2.45, -1.71, 33.52], [-2.86, -9.0, 52.8], [3.71, -8.76, 52.81], [-2.16, -6.67, 53.78], [1.35, -8.19, 53.78], [-1.28, -11.16, 52.16], [1.72, -5.89, 52.15], [-0.56, -8.39, 51.98], [-1.04, -5.12, 51.98], [-4.1, -7.03, 49.79], [2.63, -6.7, 49.78], [-1.49, -7.79, 49.58], [1.97, -9.33, 49.57], [-2.09, -10.21, 48.29], [1.31, -4.69, 48.3], [0.5, -10.97, 48.12], [0.66, -7.34, 48.13], [-2.79, -9.33, 45.89], [3.95, -8.99, 45.9], [-2.13, -6.68, 45.72], [1.35, -8.22, 45.73], [-1.47, -11.35, 44.42], [1.95, -5.83, 44.41], [-0.81, -8.71, 44.25], [-0.66, -5.07, 44.24], [-4.11, -7.06, 42.02], [2.64, -6.72, 42.01], [-1.5, -7.81, 41.85], [1.98, -9.36, 41.84], [-2.09, -10.21, 40.53], [1.31, -4.69, 40.54], [0.5, -10.97, 40.35], [0.66, -7.34, 40.37], [-2.79, -9.33, 38.12], [3.95, -8.99, 38.14], [-2.13, -6.68, 37.95], [1.35, -8.22, 37.96], [-1.47, -11.34, 36.68], [1.96, -5.81, 36.66], [-0.82, -8.71, 36.49], [-0.64, -5.04, 36.47], [-4.73, -7.04, 34.2], [2.93, -6.24, 34.21], [-1.75, -7.91, 34.13], [2.19, -9.16, 34.1], [-2.05, -10.17, 32.39], [1.24, -4.76, 32.39], [0.28, -10.74, 33.48], [0.61, -6.98, 33.69]], "largest_force_eV_per_A": 0.032}, "notes_on_the_results": {"warnings": ["KNdTe₂'s bare levels, and so the dipole, are those of its partly filled plane, and may be far from a real surface's. So may the line-up, where the crystals hardly bond.", "In r²SCAN's narrower gaps the two crystals' bands overlap, so charge that passes between them may make the offsets too small.", "The comparison with measurements had no search of the whole zone, and took every spin–orbit shift from r²SCAN, so it doesn't test how the edges of ZnSb are found here."]}, "run_times": ["structure search with the learned potential PET-MAD and D3 (240 atoms): 336 s on 16 vCPUs (AMD EPYC).", "r²SCAN+rVV10 potentials and edges of a bulk crystal in our DFT code, 2 runs (4 to 16 atoms): 5 to 7 s each on 16 vCPUs (AMD EPYC).", "HSE06 band edges of a bulk crystal in our DFT code (4 atoms): 37 s on 16 vCPUs (AMD EPYC).", "HSE06 band edges of a bulk crystal in our DFT code (16 atoms): 23 s on 16 vCPUs (AMD EPYC).", "r²SCAN+rVV10 relaxation of a slab in our DFT code (240 atoms): 1,728 s on 60 vCPUs (Intel Xeon).", "r²SCAN+rVV10 single point of a slab in our DFT code (240 atoms): 1,083 s on 60 vCPUs (Intel Xeon).", "r²SCAN+rVV10 relaxation of a slab in our DFT code, 2 runs (96 to 144 atoms): 269 to 488 s each on 16 vCPUs (Intel Xeon).", "r²SCAN+rVV10 single point of a slab in our DFT code, 2 runs (96 to 144 atoms): 255 to 265 s each on 16 vCPUs (Intel Xeon).", "r²SCAN+rVV10 relaxation of a slab in our DFT code, with no result as it stopped with an error, 2 runs: 1,025 to 1,036 s each on 16 vCPUs (Intel Xeon).", "HSE06 band edges of KNdTe₂, at listed points and over the zone, in our DFT code (4 atoms): 17 s on 16 vCPUs (AMD EPYC).", "HSE06 band edges of ZnSb, at listed points and over the zone, in our DFT code (16 atoms): 21 s on 16 vCPUs (AMD EPYC)."]}